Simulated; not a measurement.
{"formula": "Bi2Mo3O10(TeO3)2", "space_group": "C2/c", "property": "orbital make-up of the electronic states", "method": {"name": "r²SCAN, with Löwdin's projections of the states", "program": "our DFT code", "known_error": "In our tests on 61 crystals, our DFT code and VASP agreed within 0.05 eV on a centre and 1 point on a share nine times in ten, but another choice of orbitals often changes a share by 10 to 60% of itself, and typically moves a centre by 0.1 eV, or by 0.3 for an early metal's d and 0.7 for a metal's p."}, "notes": ["Our DFT code projects the states on free atoms' orbitals, made orthogonal by Löwdin's method, and our own script averages over energy, so counts and shares are approximate.", "A shell's centre is the mean energy of the middle 80% of its filled states, over all its element's atoms, and its marks are the means around their 10% and 90% points. Its count includes its share of the bonds, so a formally empty shell has one too.", "What a shell has below the lowest energy that is counted, as in the 2s bands of N, O and F, is left out, so its count can be short.", "Energies are from the valence-band top, and states are counted down to −12 eV, or −17 for Bi 6s and Te 5s. A shell may have gaps between its marks, so its centre is a mean and needn't be a level. Weight in a distant band can pull a mark far out, and the centre too.", "The shares of the highest filled and the lowest empty state are means over any states that are degenerate with them. Those within 0.3 eV can differ, since a flatter band nearby can outweigh that state.", "The rest of the states lies in shells that aren't named, such as most elements' outer s, or in no orbital, as between the atoms. Most metals' empty p shells aren't projected on, so their neighbours' counts and shares take in part of that weight.", "These states are calculated without spin–orbit coupling, which would split Bi 6p and Te 5p."], "values": {"filled_shells": {"Bi 6s": {"electrons_per_atom": 1.8, "centre_eV": -7.63, "lower_mark_eV": -10.0, "upper_mark_eV": -0.5}, "Bi 6p": {"electrons_per_atom": 1.2, "centre_eV": -3.72, "lower_mark_eV": -5.6, "upper_mark_eV": -1.4}, "Mo 4d": {"electrons_per_atom": 3.4, "centre_eV": -4.32, "lower_mark_eV": -5.8, "upper_mark_eV": -2.5}, "Te 5s": {"electrons_per_atom": 1.4, "centre_eV": -8.04, "lower_mark_eV": -10.2, "upper_mark_eV": -1.0}, "Te 5p": {"electrons_per_atom": 1.8, "centre_eV": -4.16, "lower_mark_eV": -6.1, "upper_mark_eV": -1.1}, "O 2p": {"electrons_per_atom": 4.8, "centre_eV": -2.64, "lower_mark_eV": -5.5, "upper_mark_eV": -0.7}}, "shares_within_0.3_eV_of_the_valence_band_top_percent": {"O 2p": 75, "Bi 6s": 13, "Te 5p": 3, "Bi 6p": 2, "Te 5s": 2, "Mo 4d": 1, "the rest": 3}, "shares_within_0.3_eV_of_the_conduction_band_bottom_percent": {"Mo 4d": 57, "O 2p": 30, "Te 5p": 4, "Bi 6p": 4, "the rest": 5}, "shares_of_the_highest_filled_state_percent": {"O 2p": 76, "Bi 6s": 17, "Bi 6p": 4, "Mo 4d": 1, "the rest": 2}, "shares_of_the_lowest_empty_state_percent": {"Mo 4d": 56, "O 2p": 28, "Te 5p": 5, "Bi 6p": 3, "the rest": 7}}, "structure": {"cell": {"a": 21.214, "b": 5.632, "c": 12.935, "beta": 123.95}, "sites": [["Bi", "8f", 0.2193, 0.1871, 0.3418], ["Mo", "4e", 0, 0.3568, 0.25], ["Mo", "8f", 0.1294, 0.1519, 0.9677], ["Te", "8f", 0.0941, 0.2994, 0.6572], ["O", "8f", 0.0437, 0.3322, 0.8777], ["O", "8f", 0.0453, 0.1646, 0.3754], ["O", "8f", 0.087, 0.4249, 0.2435], ["O", "8f", 0.1207, 0.1059, 0.7939], ["O", "8f", 0.1266, 0.065, 0.098], ["O", "8f", 0.1934, 0.3961, 0.7182], ["O", "8f", 0.1943, 0.1164, 0.49], ["O", "8f", 0.1977, 0.3723, 0.0299]], "relaxed_in": "r²SCAN", "starting_structure": "a guess, made by putting other elements into another crystal's structure, and relaxing or resizing it with learned potentials"}, "ground_state": {"method": "r²SCAN", "program": "our DFT code", "energy_above_hull_meV_per_atom": 0, "magnetic_order": "none"}, "notes_on_the_results": {"notes": ["The remaining notes are on the crystal's structure and ground state.", "Without spin–orbit coupling, a wide gap in r²SCAN of an oxide of Bi is typically within about 10% of the measured edge of absorption."]}, "run_times": {"this_property": ["Our DFT code, r²SCAN single point with density of states (46 atoms, 5×5×5 k-mesh, 11×11×11 k-mesh for the density of states): 7.0 min on 16 vCPUs (AMD EPYC)."]}}